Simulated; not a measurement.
{"material": "P4₁2₁2 SiO₂(001) on Pbca HfO₂(001)", "family": "junctions of semiconductors and insulators", "design": {"substrate": "HfO2 Pbca", "film": "SiO2 P4_12_12", "fit": 1}, "method": "One abrupt interface between two stoichiometric slabs in vacuum, at 0 K, with the film strained to the substrate. Indices are on the axes of each space group's standard setting. Each crystal was relaxed beforehand in r²SCAN+rVV10 in VASP. The learned potential PET-MAD ranked its faces and endings, and with D3 chose the arrangement, and but for magnetic metals and some other magnets set the film's thinning and inner displacements and each slab's far face, which DFT holds as they are. r²SCAN+rVV10 in our DFT code (PAW, 480 eV, dipole correction) relaxed up to 6 Å on each side of the interface, and the same atoms of each slab alone, for up to three pairs of endings. The values are those of the pair with the highest work of separation less the cost of its two cuts, which is the potential's less what the bare slabs gain in DFT. Band edges are those of the unstrained bulk crystals in HSE06, plus any spin–orbit shift from r²SCAN in VASP, lined up by the atoms' potentials in each slab's middle, and followed to the interface along any field there.", "check_against_measurements": {"summary": "The valence offsets were compared with published measurements on 103 pairs, whatever face was measured, and the conduction offsets on 40, many of them derived from measured gaps. They were 0.91 and 0.93 eV off (root mean square). Half of the valence offsets were within 0.38 eV, but 19 missed by over 1 eV, and the worst by 3.9 eV. Sorted afterwards, those with a face that is said to be made neutral by a partly filled plane, or with a warning of a field, did no better than predicting no change, and those with a gap of over 6 eV were about 1.2 eV off. The work and the dipole are unchecked. About a fifth of the library was added after this comparison: most of its magnets, ordered alloys and semimetals, every crystal of over 24 atoms, and those with Pr, Nd or a noble gas.", "properties": {"valence offset": {"bar": "missed, with a mean error in a change of 0.92 eV, against a bar of 0.35 and 1.76 for predicting no change", "least_change_taken_as_resolved": "0.95 eV"}, "conduction offset": {"bar": "missed, with a mean error in a change of 0.70 eV, against a bar of 0.35 and 1.42 for predicting no change", "least_change_taken_as_resolved": "0.95 eV"}}}, "warnings": ["Nothing tests how far the two crystals would react in time, or whether this interface could be grown. Other faces, endings or oxygen contents can give very different values."], "caution": "Some of these results are doubtful; see the notes after them.", "substrate": {"formula": "HfO2", "space_group": "Pbca", "lattice_lengths_A": [5.037, 9.968, 5.214], "face": "(001)", "cells_in_the_ending": 1, "outer_planes_before_relaxing": "O₂, O₂ at 0.6 Å, Hf₂ at 1.1 Å, Hf₂ at 1.4 Å (the cut goes through a plane of O₄, and leaves it partly filled, with O₂)", "on_the_relaxed_bare_face": "each element's outermost atom lies at a depth of 0.0 Å for O and 1.0 Å for Hf", "hse06_gap_eV": 6.01, "r2scan_rvv10_gap_without_spin_orbit_coupling_eV": 4.88, "spin_orbit_coupling_included": true, "bare_ionisation_energy_eV": 9.21, "bare_electron_affinity_eV": 3.2}, "film": {"formula": "SiO2", "space_group": "P4_12_12", "lattice_lengths_A": [4.954, 4.954, 6.855], "face": "(001)", "cells_in_the_ending": 1, "outer_planes_before_relaxing": "O, Si at 0.4 Å, O at 0.9 Å, O at 1.7 Å", "on_the_relaxed_bare_face": "each element's outermost atom lies at a depth of 0.0 Å for O and 1.1 Å for Si", "note": "The lattice lengths are the unstrained crystal's, and the bare levels the strained film's.", "hse06_gap_eV": 7.56, "r2scan_rvv10_gap_without_spin_orbit_coupling_eV": 6.27, "spin_orbit_coupling_included": false, "bare_ionisation_energy_eV": 9.46, "bare_electron_affinity_eV": 1.91}, "fit": "2 cells of SiO₂(001) on 1 of HfO₂(001), with [100] along [100], in 50.2 Å² and 150 atoms; the film is strained by +1.7% and +0.6% in the plane and −0.7% along its normal", "values": {"valence_offset_eV": -0.18, "conduction_offset_eV": 1.36, "work_of_separation_J_per_m2": 1.96, "shortest_distance_across_A": 1.67, "interface_dipole_eV": 0.07, "alignment": "straddling (type I), with the lower conduction edge in HfO₂ and the higher valence edge in HfO₂"}, "standard_errors": {}, "definitions": {"valence_offset_eV": "The film's valence edge less the substrate's.", "conduction_offset_eV": "The film's conduction edge less the substrate's.", "work_of_separation_J_per_m2": "The energy to part the interface into two relaxed slabs, with the film still strained.", "shortest_distance_across_A": "The shortest distance between an atom of the substrate and one of the film.", "interface_dipole_eV": "How far joining raises the film's levels against the substrate's, from where a common vacuum level puts them."}, "search": ["the learned potential PET-MAD, with D3's dispersion, relaxed 32 placings of 2 pairs of endings, and has a work of separation of 2.90 J/m² for this one", "HfO₂ ends, before relaxing and in one cell of its face, in O₂, O₂ at 0.6 Å, Hf₂ at 1.1 Å, Hf₂ at 1.4 Å (the cut goes through a plane of O₄, and leaves it partly filled, with O₂)", "SiO₂ ends, before relaxing and in one cell of its face, in O, Si at 0.4 Å, O at 0.9 Å, O at 1.7 Å", "SiO₂ is chiral, and the search may have laid it in either hand"], "other_endings": ["in the same DFT with SiO₂ ending in O, Si at 1.3 Å, O at 1.7 Å, O at 2.5 Å, which ranks 0.26 J/m² behind: valence offset −0.53 eV, conduction offset +1.02 eV, dipole +1.91 eV and work of separation 2.57 J/m², with a bare ionisation energy of 11.65 eV for SiO₂ and Si–O nearest across (its joined cell's furthest atom, of O, moved 1.84 Å; less sure, for states deep in a bare slab's gap, a rearranged joined cell and a rearranged bare slab)"], "bonding": "shortest distance across 1.67 Å (Si–O, the film's atom first); contacts within 1.17 times their covalent radii and 0.7 Å of both atoms' shortest: Si–O 8.0 per nm² at 1.67–1.77 Å, O–Hf 12.0 per nm² at 2.06–2.29 Å", "structure": {"cell_A": [[5.037, 0.0, 0.0], [0.0, 9.968, 0.0], [0.0, 0.0, 50.4]], "symbols": "O O O O Hf Hf Hf Hf O O O O O O O O Hf Hf Hf Hf O O O O O O O O Hf Hf Hf Hf O O O O O O O O Hf Hf Hf Hf O O O O O O O O Hf Hf Hf Hf O O O O O O O O Hf Hf Hf Hf O O O O O O O O Hf Hf Hf Hf O O O O O Si O O Si O O Si O O Si O O Si O O Si O O Si O O Si O O Si O O Si O O Si O O Si O O Si O O Si O O Si O O Si O O Si O O Si O O Si O O Si O O Si O O Si O", "substrate_atoms": 84, "positions_from_the_learned_potential_A": [[2.62, 4.96, 7.14], [4.93, 9.94, 7.15], [2.21, 7.79, 7.41], [0.31, 2.81, 7.41], [3.79, 3.78, 8.17], [3.77, 8.76, 8.17], [1.55, 6.2, 8.34], [0.97, 1.21, 8.35], [2.9, 2.09, 8.75], [4.66, 7.07, 8.75], [2.6, 4.78, 9.65], [4.96, 9.77, 9.65], [0.09, 4.8, 9.47], [2.43, 9.78, 9.47], [0.43, 2.19, 10.11], [2.1, 7.17, 10.11], [3.87, 6.12, 10.62], [3.69, 1.14, 10.62], [1.3, 3.84, 11.0], [1.22, 8.82, 11.0], [4.45, 7.86, 11.5], [3.11, 2.87, 11.5], [0.05, 5.19, 12.05], [2.47, 0.21, 12.05], [2.57, 5.25, 12.22], [4.99, 0.27, 12.22], [1.86, 7.89, 12.8], [0.66, 2.9, 12.8], [3.81, 3.84, 13.26], [3.75, 8.82, 13.26], [1.23, 6.13, 13.63], [1.29, 1.15, 13.63], [3.18, 2.08, 14.09], [4.37, 7.07, 14.09], [2.51, 4.75, 14.69], [0.01, 9.73, 14.69], [5.02, 4.75, 14.81], [2.53, 9.73, 14.81], [0.66, 2.08, 15.41], [1.86, 7.07, 15.41], [3.75, 6.13, 15.87], [3.81, 1.15, 15.87], [1.29, 3.84, 16.23], [1.23, 8.82, 16.23], [4.37, 7.89, 16.7], [3.18, 2.9, 16.7], [0.01, 5.22, 17.29], [2.51, 0.23, 17.29], [2.53, 5.22, 17.42], [5.02, 0.23, 17.42], [1.86, 7.89, 18.01], [0.66, 2.9, 18.01], [3.81, 3.84, 18.48], [3.75, 8.82, 18.48], [1.23, 6.13, 18.84], [1.29, 1.15, 18.84], [3.18, 2.08, 19.3], [4.37, 7.07, 19.3], [2.51, 4.75, 19.9], [0.01, 9.73, 19.9], [5.03, 4.75, 20.04], [2.52, 9.74, 20.03], [0.66, 2.09, 20.63], [1.85, 7.07, 20.64], [3.75, 6.13, 21.08], [3.8, 1.16, 21.08], [1.3, 3.82, 21.48], [1.2, 8.82, 21.46], [4.35, 7.9, 21.9], [3.19, 2.89, 21.94], [0.04, 5.23, 22.53], [2.48, 0.26, 22.51], [2.53, 5.22, 22.61], [5.02, 0.25, 22.61], [1.79, 7.91, 23.33], [0.71, 2.91, 23.31], [3.83, 3.91, 23.73], [3.69, 8.86, 23.69], [1.27, 6.1, 24.07], [1.28, 1.1, 24.1], [3.26, 2.18, 24.64], [4.27, 7.11, 24.48], [2.76, 5.18, 25.1], [4.88, 9.9, 25.06], [4.38, 4.07, 43.26], [0.61, 4.43, 42.51], [1.24, 0.91, 42.34], [1.48, 3.44, 41.6], [1.64, 1.9, 41.12], [3.16, 1.69, 40.65], [0.64, 1.61, 39.88], [4.15, 1.38, 39.41], [3.97, 4.82, 38.97], [3.83, 2.34, 38.15], [3.64, 3.87, 37.7], [2.11, 4.1, 37.24], [4.63, 4.2, 36.47], [1.12, 4.43, 36.01], [1.31, 0.98, 35.57], [1.45, 3.48, 34.75], [1.64, 1.94, 34.3], [3.17, 1.71, 33.84], [0.65, 1.61, 33.07], [4.16, 1.38, 32.61], [3.96, 4.83, 32.16], [3.83, 2.34, 31.35], [3.64, 3.87, 30.9], [2.11, 4.1, 30.45], [4.63, 4.2, 29.67], [1.13, 4.4, 29.2], [1.05, 0.93, 28.63], [1.49, 3.43, 27.97], [1.51, 1.91, 27.44], [3.08, 1.5, 27.13], [0.49, 1.84, 26.13], [3.83, 1.06, 25.75], [0.0, 4.76, 25.18], [4.38, 9.06, 43.26], [0.61, 9.41, 42.51], [1.24, 5.89, 42.34], [1.48, 8.42, 41.6], [1.64, 6.88, 41.12], [3.16, 6.67, 40.65], [0.64, 6.59, 39.88], [4.15, 6.37, 39.41], [3.97, 9.81, 38.97], [3.83, 7.32, 38.15], [3.64, 8.86, 37.7], [2.11, 9.08, 37.24], [4.63, 9.19, 36.47], [1.12, 9.41, 36.01], [1.31, 5.97, 35.57], [1.45, 8.46, 34.75], [1.64, 6.92, 34.3], [3.17, 6.7, 33.84], [0.65, 6.59, 33.07], [4.16, 6.37, 32.61], [3.96, 9.81, 32.16], [3.83, 7.32, 31.35], [3.64, 8.86, 30.9], [2.13, 9.2, 30.44], [4.65, 9.07, 29.66], [1.12, 9.38, 29.19], [1.34, 5.92, 28.71], [1.62, 8.41, 28.01], [1.77, 6.89, 27.5], [3.33, 6.63, 27.08], [0.77, 6.71, 26.23], [4.13, 6.06, 25.77], [2.59, 9.9, 25.19]], "relaxed_positions_A": [[2.62, 4.96, 7.14], [4.93, 9.94, 7.15], [2.21, 7.79, 7.41], [0.31, 2.81, 7.41], [3.79, 3.78, 8.17], [3.77, 8.76, 8.17], [1.55, 6.2, 8.34], [0.97, 1.21, 8.35], [2.9, 2.09, 8.75], [4.66, 7.07, 8.75], [2.6, 4.78, 9.65], [4.96, 9.77, 9.65], [0.09, 4.8, 9.47], [2.43, 9.78, 9.47], [0.43, 2.19, 10.11], [2.1, 7.17, 10.11], [3.87, 6.12, 10.62], [3.69, 1.14, 10.62], [1.3, 3.84, 11.0], [1.22, 8.82, 11.0], [4.45, 7.86, 11.5], [3.11, 2.87, 11.5], [0.05, 5.19, 12.05], [2.47, 0.21, 12.05], [2.57, 5.25, 12.22], [4.99, 0.27, 12.22], [1.86, 7.89, 12.8], [0.66, 2.9, 12.8], [3.81, 3.84, 13.26], [3.75, 8.82, 13.26], [1.23, 6.13, 13.63], [1.29, 1.15, 13.63], [3.18, 2.08, 14.09], [4.37, 7.07, 14.09], [2.51, 4.75, 14.69], [0.01, 9.73, 14.69], [5.02, 4.75, 14.81], [2.53, 9.73, 14.81], [0.66, 2.08, 15.41], [1.86, 7.07, 15.41], [3.75, 6.13, 15.87], [3.81, 1.15, 15.87], [1.29, 3.84, 16.23], [1.23, 8.82, 16.23], [4.37, 7.89, 16.7], [3.18, 2.9, 16.7], [0.01, 5.22, 17.29], [2.51, 0.23, 17.29], [2.53, 5.22, 17.42], [5.02, 0.23, 17.42], [1.86, 7.89, 18.01], [0.66, 2.9, 18.01], [3.81, 3.84, 18.48], [3.75, 8.82, 18.48], [1.23, 6.13, 18.84], [1.29, 1.15, 18.84], [3.18, 2.08, 19.3], [4.37, 7.07, 19.3], [2.51, 4.75, 19.9], [0.01, 9.73, 19.9], [5.03, 4.75, 20.04], [2.53, 9.73, 20.03], [0.67, 2.08, 20.63], [1.85, 7.07, 20.64], [3.75, 6.13, 21.08], [3.8, 1.16, 21.09], [1.3, 3.82, 21.47], [1.21, 8.82, 21.45], [4.34, 7.9, 21.9], [3.21, 2.9, 21.93], [0.04, 5.24, 22.53], [2.48, 0.26, 22.5], [2.53, 5.22, 22.6], [5.02, 0.25, 22.62], [1.78, 7.92, 23.33], [0.73, 2.92, 23.31], [3.83, 3.91, 23.73], [3.7, 8.86, 23.69], [1.27, 6.11, 24.07], [1.28, 1.11, 24.09], [3.28, 2.17, 24.62], [4.26, 7.1, 24.48], [2.76, 5.18, 25.09], [4.88, 9.89, 25.06], [4.38, 4.07, 43.25], [0.61, 4.43, 42.5], [1.24, 0.91, 42.33], [1.48, 3.44, 41.59], [1.63, 1.9, 41.11], [3.16, 1.69, 40.64], [0.64, 1.61, 39.87], [4.15, 1.38, 39.4], [3.97, 4.82, 38.96], [3.83, 2.34, 38.14], [3.64, 3.87, 37.7], [2.11, 4.1, 37.23], [4.63, 4.2, 36.46], [1.12, 4.43, 36.0], [1.31, 0.98, 35.56], [1.44, 3.47, 34.74], [1.63, 1.93, 34.29], [3.16, 1.71, 33.83], [0.65, 1.6, 33.06], [4.15, 1.38, 32.6], [3.96, 4.83, 32.15], [3.83, 2.34, 31.34], [3.64, 3.87, 30.89], [2.1, 4.1, 30.44], [4.63, 4.2, 29.65], [1.13, 4.4, 29.2], [1.04, 0.94, 28.63], [1.48, 3.44, 27.96], [1.51, 1.91, 27.44], [3.08, 1.51, 27.13], [0.5, 1.84, 26.12], [3.83, 1.05, 25.75], [0.01, 4.76, 25.18], [4.38, 9.05, 43.25], [0.61, 9.41, 42.5], [1.24, 5.89, 42.33], [1.48, 8.42, 41.59], [1.63, 6.88, 41.11], [3.16, 6.67, 40.64], [0.64, 6.59, 39.87], [4.15, 6.37, 39.4], [3.97, 9.81, 38.96], [3.83, 7.32, 38.14], [3.64, 8.86, 37.7], [2.11, 9.08, 37.23], [4.63, 9.19, 36.46], [1.12, 9.41, 36.0], [1.31, 5.97, 35.56], [1.44, 8.46, 34.74], [1.63, 6.92, 34.29], [3.16, 6.7, 33.83], [0.65, 6.59, 33.06], [4.15, 6.37, 32.6], [3.96, 9.81, 32.15], [3.83, 7.32, 31.34], [3.64, 8.86, 30.89], [2.12, 9.2, 30.43], [4.64, 9.07, 29.65], [1.11, 9.39, 29.18], [1.33, 5.93, 28.71], [1.62, 8.42, 27.99], [1.76, 6.9, 27.5], [3.33, 6.63, 27.08], [0.78, 6.71, 26.22], [4.13, 6.06, 25.78], [2.58, 9.9, 25.18]], "largest_force_eV_per_A": 0.067}, "notes_on_the_results": {"warnings": ["HfO₂'s bare levels, and so the dipole, are those of its partly filled plane, and may be far from a real surface's. So may the line-up, where the crystals hardly bond.", "The joined cell has rearranged, moving an atom of O in SiO₂ by 1.4 Å, and another search could end elsewhere.", "Alone, the slab of SiO₂ has rearranged, moving an atom of O by 2.6 Å. Its bare levels are that slab's, and the work is measured against it."]}, "run_times": ["structure search with the learned potential PET-MAD and D3 (150 atoms): 444 s on 16 vCPUs (AMD EPYC).", "r²SCAN+rVV10 potentials and edges of a bulk crystal in our DFT code, 2 runs (12 to 24 atoms): 4 to 12 s each on 16 vCPUs (AMD EPYC, Intel Xeon).", "HSE06 band edges of a bulk crystal in our DFT code (24 atoms): 25 s on 60 vCPUs (AMD EPYC).", "HSE06 band edges of a bulk crystal in our DFT code (12 atoms): 8 s on 16 vCPUs (AMD EPYC).", "r²SCAN+rVV10 relaxation of a slab in our DFT code, 5 runs (66 to 150 atoms): 86 to 246 s each on 16 vCPUs (AMD EPYC).", "r²SCAN+rVV10 single point of a slab in our DFT code, 5 runs (66 to 150 atoms): 17 to 127 s each on 16 vCPUs (AMD EPYC)."]}